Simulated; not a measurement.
{"material": "amorphous Ge₃₂As₂₈Se₂₄.₈Te₁₅.₂", "family": "chalcogenide glasses", "design": {"Ge": 32, "As": 28, "Sb": 0, "Si": 0, "Ga": 0, "chalcogens": {"Se": 62, "Te": 38}}, "nominal_atomic_percent": {"Ge": 32, "As": 28, "Se": 24.8, "Te": 15.2}, "method": "One small cell of this glass, which a learned potential quenched from the melt. r²SCAN-D3 in the DFT code relaxed the atoms without spin, in a cell whose volume the potential had set, and HSE06 was run on the result. A gap lies between a cell's highest filled and lowest empty levels at Γ. The gap without tail states leaves about four orbitals per hundred atoms out of each band. The formation energy is from the elements' crystals, with no correction. The quench is many orders of magnitude faster than any real melt's, and the glass has no hydrogen or pores, so a deposited film may be denser or lighter. This composition may crystallise or unmix when it is really melted. In tests r²SCAN-D3 lowered the potential's resting cells by 20 to 75 meV/atom, so the potential's structures are approximate.", "check_against_measurements": "None of these values has been checked against measurements.", "atoms_in_the_cell": {"As": 22, "Ge": 25, "Se": 20, "Te": 12}, "shows_crystalline_order": false, "formation_energy_ev_per_atom": -0.004, "r2scan_gap_ev": 0.478, "r2scan_gap_without_tail_states_ev": 1.183, "hse06_gap_ev": 0.765, "hse06_gap_without_tail_states_ev": 1.555, "relaxation": {"converged": true, "steps": 11, "energy_change_ev": -1.623, "largest_force_left_ev_per_angstrom": 0.04}, "structure_from_the_learned_potential": {"cubic_cell_side_angstrom": 13.191, "positions_angstrom": {"As": [[1.678, 12.215, 5.757], [4.747, 3.19, 7.465], [7.848, 6.011, 2.757], [6.817, 0.353, 4.059], [12.03, 5.175, 3.793], [8.363, 4.616, 12.186], [1.433, 7.936, 2.229], [9.606, 7.742, 3.016], [3.535, 13.082, 2.342], [4.636, 1.506, 3.85], [9.34, 1.424, 13.085], [0.798, 6.704, 4.321], [8.734, 10.404, 12.881], [10.64, 6.823, 5.052], [1.962, 1.535, 5.718], [6.473, 12.354, 1.927], [11.532, 7.489, 8.83], [9.954, 2.483, 2.037], [10.339, 8.566, 12.38], [0.06, 11.889, 3.957], [10.724, 9.517, 10.1], [5.962, 4.883, 12.774]], "Ge": [[8.388, 10.825, 2.149], [8.744, 6.94, 11.359], [3.356, 11.431, 4.153], [11.129, 2.1, 9.582], [3.372, 9.119, 3.291], [6.693, 11.018, 10.464], [4.291, 8.221, 13.172], [5.564, 12.555, 7.342], [12.92, 1.683, 6.752], [9.337, 4.743, 1.254], [4.224, 8.398, 8.61], [12.698, 11.345, 0.018], [1.647, 8.837, 10.749], [11.562, 13.171, 5.479], [5.705, 4.97, 6.027], [6.941, 1.027, 0.375], [10.329, 12.289, 0.155], [2.105, 4.967, 9.74], [9.853, 3.329, 7.716], [12.932, 5.851, 10.24], [9.473, 12.559, 7.98], [1.11, 0.401, 2.532], [7.843, 2.425, 3.266], [5.119, 3.184, 11.189], [4.192, 7.721, 5.201]], "Se": [[2.759, 9.977, 12.637], [9.735, 0.202, 10.181], [0.289, 7.266, 12.061], [9.389, 6.451, 9.066], [2.749, 3.103, 11.118], [12.023, 3.901, 6.696], [0.978, 2.457, 3.699], [12.446, 8.429, 5.011], [5.297, 10.983, 5.434], [10.277, 12.195, 2.591], [9.227, 1.182, 6.407], [3.691, 6.69, 10.345], [4.159, 5.475, 4.3], [7.598, 11.047, 7.985], [11.287, 11.351, 7.069], [0.097, 1.207, 9.036], [5.363, 9.031, 1.976], [6.254, 3.907, 9.207], [5.723, 0.878, 11.55], [2.63, 4.422, 7.488]], "Te": [[2.914, 6.159, 1.042], [2.245, 8.339, 6.879], [4.182, 11.105, 9.291], [5.761, 3.105, 1.671], [6.456, 8.284, 11.196], [0.271, 0.687, 0.115], [8.155, 4.442, 4.972], [11.643, 3.874, 11.458], [6.237, 7.401, 7.058], [11.658, 5.968, 1.302], [8.173, 9.47, 4.35], [12.893, 10.956, 10.521]]}}, "structure_relaxed_by_dft": {"cubic_cell_side_angstrom": 13.191, "positions_angstrom": {"As": [[1.635, 11.982, 5.806], [4.741, 3.05, 7.568], [7.75, 5.973, 2.679], [6.693, 0.129, 4.047], [11.976, 4.976, 3.641], [8.438, 4.77, 12.055], [1.407, 7.666, 2.29], [9.544, 7.652, 2.946], [3.415, 12.779, 2.333], [4.509, 1.245, 3.789], [9.149, 1.554, 12.976], [0.75, 6.4, 4.38], [8.672, 10.521, 12.933], [10.613, 6.695, 4.926], [2.308, 1.255, 5.882], [6.388, 12.173, 1.868], [11.474, 7.616, 8.841], [9.87, 2.509, 1.924], [10.415, 8.761, 12.536], [13.014, 11.923, 4.116], [10.823, 9.62, 10.236], [6.117, 4.871, 12.836]], "Ge": [[8.529, 11.002, 2.141], [8.706, 7.205, 11.513], [3.304, 11.182, 4.19], [11.206, 2.276, 9.489], [3.422, 8.816, 3.344], [6.291, 11.445, 10.561], [4.168, 8.042, 13.105], [5.498, 12.683, 7.24], [0.184, 1.733, 6.997], [9.359, 4.8, 1.159], [4.328, 8.496, 8.568], [12.633, 11.579, 0.148], [1.603, 8.985, 10.608], [11.884, 0.03, 5.933], [5.65, 4.714, 5.906], [6.831, 0.928, 0.366], [10.287, 12.478, 0.135], [2.189, 5.101, 9.629], [10.099, 3.38, 7.533], [12.941, 5.91, 10.142], [9.481, 12.643, 8.072], [1.072, 0.369, 2.697], [7.735, 2.231, 3.099], [5.2, 3.33, 11.179], [4.033, 7.432, 5.291]], "Se": [[2.785, 9.89, 12.578], [9.62, 0.532, 10.162], [0.321, 7.354, 11.926], [9.27, 6.829, 9.149], [2.831, 3.231, 11.056], [12.347, 3.871, 6.686], [1.291, 2.37, 3.971], [12.456, 8.247, 4.956], [5.342, 10.951, 5.392], [10.266, 12.554, 2.611], [9.59, 1.109, 6.246], [3.815, 6.716, 10.308], [4.118, 5.236, 4.2], [7.483, 11.287, 8.19], [11.243, 11.311, 7.249], [0.184, 1.272, 9.299], [5.32, 8.774, 1.893], [6.273, 3.984, 9.15], [5.547, 0.877, 11.547], [2.73, 4.438, 7.386]], "Te": [[2.82, 5.952, 0.92], [2.177, 8.193, 6.969], [3.961, 11.584, 9.174], [5.549, 2.961, 1.648], [6.355, 8.476, 11.316], [0.304, 0.949, 0.292], [8.084, 4.29, 4.743], [11.767, 3.934, 11.451], [6.226, 7.131, 6.818], [11.743, 5.925, 1.216], [8.217, 9.482, 4.228], [12.924, 11.14, 10.64]]}}, "run_times": ["a learned potential's quench at 0.5 K/ps in LAMMPS, 4 melts to a run, 4 runs (399 to 400 atoms): 7,209 to 7,844 s each on 4 vCPUs (AMD EPYC).", "a learned potential's quench of 6 small cells in LAMMPS (79 atoms): 376 s on 4 vCPUs (AMD EPYC).", "r²SCAN-D3 relaxation, 6 runs (78 to 80 atoms): 139 to 637 s each on 16 vCPUs (AMD EPYC, Intel Xeon).", "r²SCAN-D3 single point, 6 runs (78 to 80 atoms): 9 to 33 s each on 16 vCPUs (AMD EPYC, Intel Xeon).", "HSE06 single point, 6 runs (78 to 80 atoms): 30 to 69 s each on 16 vCPUs (AMD EPYC, Intel Xeon)."]}